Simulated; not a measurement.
{"material": "Fm-3m BaTe(100) on P4₂/mcm AgTaF₆(001)", "family": "junctions of semiconductors and insulators", "design": {"substrate": "AgTaF6", "film": "BaTe", "fit": 1}, "method": "One abrupt interface between two stoichiometric slabs in vacuum, at 0 K, with the film strained to the substrate. Indices are on the axes of each space group's standard setting. Each crystal was relaxed beforehand in r²SCAN+rVV10 in VASP. The learned potential PET-MAD ranked its faces and endings, and with D3 chose the arrangement, and but for magnetic metals and some other magnets set the film's thinning and inner displacements and each slab's far face, which DFT holds as they are. r²SCAN+rVV10 in our DFT code (PAW, 480 eV, dipole correction) relaxed up to 6 Å on each side of the interface, and the same atoms of each slab alone, for up to three pairs of endings. The values are those of the pair with the highest work of separation less the cost of its two cuts, which is the potential's less what the bare slabs gain in DFT. Band edges are those of the unstrained bulk crystals in HSE06, plus any spin–orbit shift from r²SCAN in VASP, lined up by the atoms' potentials in each slab's middle, and followed to the interface along any field there.", "check_against_measurements": {"summary": "The valence offsets were compared with published measurements on 103 pairs, whatever face was measured, and the conduction offsets on 40, many of them derived from measured gaps. They were 0.91 and 0.93 eV off (root mean square). Half of the valence offsets were within 0.38 eV, but 19 missed by over 1 eV, and the worst by 3.9 eV. Sorted afterwards, those with a face that is said to be made neutral by a partly filled plane, or with a warning of a field, did no better than predicting no change, and those with a gap of over 6 eV were about 1.2 eV off. The work and the dipole are unchecked. About a fifth of the library was added after this comparison: most of its magnets, ordered alloys and semimetals, every crystal of over 24 atoms, and those with Pr, Nd or a noble gas.", "properties": {"valence offset": {"bar": "missed, with a mean error in a change of 0.92 eV, against a bar of 0.35 and 1.76 for predicting no change", "least_change_taken_as_resolved": "0.95 eV"}, "conduction offset": {"bar": "missed, with a mean error in a change of 0.70 eV, against a bar of 0.35 and 1.42 for predicting no change", "least_change_taken_as_resolved": "0.95 eV"}}}, "known_limit": "Our DFT code often warns that a k-mesh, which is shifted off Γ, lacks the crystal's symmetry. For 107 bulk crystals with that warning, the HSE06 gaps were within 0.1 eV of VASP's. Its effect on the slabs is untested.", "warnings": ["Nothing tests how far the two crystals would react in time, or whether this interface could be grown. Other faces, endings or oxygen contents can give very different values."], "caution": "Some of these results are doubtful; see the notes after them.", "substrate": {"formula": "AgTaF6", "space_group": "P4_2/mcm", "lattice_lengths_A": [4.951, 4.951, 9.277], "face": "(001)", "cells_in_the_ending": 2, "outer_planes_before_relaxing": "Ag, F₄ at 1.0 Å, Ta₂F₄ at 2.3 Å", "on_the_relaxed_bare_face": "each element's outermost atom lies at a depth of 0.0 Å for F, 0.3 Å for Ag and 1.5 Å for Ta", "hse06_gap_eV": 5.2, "r2scan_rvv10_gap_without_spin_orbit_coupling_eV": 3.81, "spin_orbit_coupling_included": true, "bare_ionisation_energy_eV": 8.25, "bare_electron_affinity_eV": 3.05}, "film": {"formula": "BaTe", "space_group": "Fm-3m", "lattice_lengths_A": [7.02, 7.02, 7.02], "face": "(100)", "cells_in_the_ending": 1, "outer_planes_before_relaxing": "BaTe, BaTe at 3.5 Å", "on_the_relaxed_bare_face": "each element's outermost atom lies at a depth of 0.0 Å for Te and 0.1 Å for Ba", "note": "The lattice lengths are the unstrained crystal's, and the bare levels the strained film's.", "hse06_gap_eV": 2.04, "r2scan_rvv10_gap_without_spin_orbit_coupling_eV": 1.92, "spin_orbit_coupling_included": true, "bare_ionisation_energy_eV": 4.55, "bare_electron_affinity_eV": 2.5}, "fit": "2 cells of BaTe(100) on 2 of AgTaF₆(001), with [011] along [100], in 49.0 Å² and 88 atoms; the film is strained by −0.3% and −0.3% in the plane and +0.3% along its normal", "values": {"valence_offset_eV": 3.57, "conduction_offset_eV": 0.41, "work_of_separation_J_per_m2": 0.78, "shortest_distance_across_A": 2.58, "interface_dipole_eV": -0.14, "alignment": "staggered (type II), with the lower conduction edge in AgTaF₆ and the higher valence edge in BaTe"}, "standard_errors": {}, "definitions": {"valence_offset_eV": "The film's valence edge less the substrate's.", "conduction_offset_eV": "The film's conduction edge less the substrate's.", "work_of_separation_J_per_m2": "The energy to part the interface into two relaxed slabs, with the film still strained.", "shortest_distance_across_A": "The shortest distance between an atom of the substrate and one of the film.", "interface_dipole_eV": "How far joining raises the film's levels against the substrate's, from where a common vacuum level puts them."}, "search": ["the learned potential PET-MAD, with D3's dispersion, relaxed 32 placings, and has a work of separation of 0.89 J/m² for this one", "AgTaF₆(001) is made neutral by a partly filled outer plane, and ends, before relaxing and in 2 cells of its face, in Ag, F₄ at 1.0 Å, Ta₂F₄ at 2.3 Å", "BaTe ends, before relaxing and in one cell of its face, in BaTe, BaTe at 3.5 Å"], "other_endings": [], "bonding": "shortest distance across 2.58 Å (Te–Ag, the film's atom first); contacts within 1.17 times their covalent radii and 0.7 Å of both atoms' shortest: Te–Ag 2.0 per nm² at 2.58 Å, Ba–F 6.1 per nm² at 2.90–2.98 Å", "structure": {"cell_A": [[4.951, 0.0, 0.0], [0.0, 9.902, 0.0], [0.0, 0.0, 50.4]], "symbols": "Ag F F F F Ta F F Ta F F F F F F Ag Ag F F F F Ta F F Ta F F F F F F Ag Ag F F F F Ta F F Ta F F F F F F Ag Ag F F F F Ta F F Ta F F F F F F Ag Ba Te Ba Te Ba Te Ba Te Ba Te Ba Te Ba Te Ba Te Ba Te Ba Te Ba Te Ba Te", "substrate_atoms": 64, "positions_from_the_learned_potential_A": [[4.94, 9.87, 6.62], [3.44, 8.21, 6.58], [1.56, 6.42, 6.68], [3.38, 3.41, 6.68], [1.52, 1.6, 6.61], [2.57, 7.23, 8.02], [1.3, 8.68, 8.18], [3.93, 5.93, 8.09], [2.38, 2.61, 8.04], [1.01, 3.9, 8.11], [3.67, 1.17, 8.2], [1.63, 6.36, 9.41], [3.62, 8.28, 9.25], [1.35, 1.55, 9.28], [3.32, 3.49, 9.41], [4.92, 9.88, 10.42], [4.94, 4.94, 10.4], [1.52, 8.39, 11.39], [3.44, 6.47, 11.39], [1.52, 3.44, 11.39], [3.44, 1.52, 11.39], [2.48, 7.43, 12.73], [3.83, 8.78, 12.73], [1.12, 6.07, 12.73], [2.48, 2.48, 12.73], [3.83, 3.83, 12.73], [1.12, 1.12, 12.73], [3.44, 6.47, 14.07], [1.52, 8.39, 14.07], [3.44, 1.52, 14.07], [1.52, 3.44, 14.07], [0.0, 0.0, 15.05], [0.0, 4.95, 15.05], [3.44, 8.39, 16.03], [1.52, 6.47, 16.03], [3.44, 3.44, 16.03], [1.52, 1.52, 16.03], [2.48, 7.43, 17.37], [1.12, 8.78, 17.37], [3.83, 6.07, 17.37], [2.48, 2.48, 17.37], [1.12, 3.83, 17.37], [3.83, 1.12, 17.37], [1.55, 6.42, 18.71], [3.36, 8.35, 18.8], [1.61, 1.52, 18.78], [3.4, 3.45, 18.73], [4.89, 0.05, 19.48], [4.9, 5.0, 19.62], [1.1, 8.19, 20.66], [3.41, 6.48, 20.89], [1.38, 3.41, 20.86], [3.74, 1.75, 20.76], [2.27, 7.54, 21.98], [3.47, 8.98, 21.77], [1.11, 5.98, 22.06], [2.48, 2.37, 22.01], [3.57, 3.95, 22.19], [1.35, 0.89, 21.72], [3.25, 6.85, 23.52], [1.27, 8.33, 23.4], [3.42, 1.59, 23.48], [1.37, 2.98, 23.5], [4.93, 5.02, 23.88], [4.84, 9.87, 43.74], [2.36, 2.45, 43.82], [2.36, 2.45, 40.34], [4.84, 9.88, 40.32], [4.83, 9.87, 36.82], [2.36, 2.44, 36.82], [2.36, 2.44, 33.29], [4.83, 9.87, 33.29], [4.84, 9.87, 29.76], [2.36, 2.46, 29.8], [2.36, 2.35, 26.1], [4.83, 9.88, 26.38], [4.84, 4.92, 43.74], [2.36, 7.4, 43.82], [2.36, 7.4, 40.34], [4.84, 4.93, 40.32], [4.83, 4.92, 36.82], [2.36, 7.39, 36.82], [2.36, 7.39, 33.29], [4.83, 4.92, 33.29], [4.84, 4.92, 29.82], [2.36, 7.39, 29.8], [2.35, 7.5, 26.12], [4.83, 4.93, 26.46]], "relaxed_positions_A": [[4.94, 9.87, 6.62], [3.44, 8.21, 6.58], [1.56, 6.42, 6.68], [3.38, 3.41, 6.68], [1.52, 1.6, 6.61], [2.57, 7.23, 8.02], [1.3, 8.68, 8.18], [3.93, 5.93, 8.09], [2.38, 2.61, 8.04], [1.01, 3.9, 8.11], [3.67, 1.17, 8.2], [1.63, 6.36, 9.41], [3.62, 8.28, 9.25], [1.35, 1.55, 9.28], [3.32, 3.49, 9.41], [4.92, 9.88, 10.42], [4.94, 4.94, 10.4], [1.52, 8.39, 11.39], [3.44, 6.47, 11.39], [1.52, 3.44, 11.39], [3.44, 1.52, 11.39], [2.48, 7.43, 12.73], [3.83, 8.78, 12.73], [1.12, 6.07, 12.73], [2.48, 2.48, 12.73], [3.83, 3.83, 12.73], [1.12, 1.12, 12.73], [3.44, 6.47, 14.07], [1.52, 8.39, 14.07], [3.44, 1.52, 14.07], [1.52, 3.44, 14.07], [0.0, 0.0, 15.05], [0.0, 4.95, 15.05], [3.44, 8.39, 16.03], [1.52, 6.47, 16.03], [3.44, 3.44, 16.03], [1.52, 1.52, 16.03], [2.48, 7.43, 17.37], [1.12, 8.78, 17.37], [3.83, 6.07, 17.37], [2.48, 2.48, 17.37], [1.12, 3.83, 17.37], [3.83, 1.12, 17.37], [1.54, 6.41, 18.67], [3.39, 8.36, 18.75], [1.59, 1.52, 18.76], [3.43, 3.47, 18.68], [4.86, 0.09, 19.6], [4.88, 5.01, 19.76], [1.17, 8.23, 20.56], [3.38, 6.51, 20.85], [1.42, 3.45, 20.81], [3.75, 1.81, 20.75], [2.26, 7.58, 21.97], [3.48, 8.99, 21.76], [1.07, 6.03, 21.97], [2.5, 2.44, 22.03], [3.6, 4.02, 22.16], [1.4, 0.95, 21.68], [3.16, 6.86, 23.51], [1.18, 8.39, 23.28], [3.45, 1.65, 23.46], [1.37, 3.03, 23.47], [5.03, 5.18, 23.92], [4.84, 9.85, 43.76], [2.36, 2.43, 43.84], [2.36, 2.43, 40.36], [4.83, 9.85, 40.34], [4.83, 9.85, 36.83], [2.35, 2.42, 36.83], [2.35, 2.42, 33.31], [4.83, 9.85, 33.31], [4.83, 9.85, 29.79], [2.35, 2.43, 29.75], [2.33, 2.29, 26.15], [4.81, 9.81, 26.37], [4.84, 4.9, 43.76], [2.36, 7.38, 43.84], [2.36, 7.38, 40.36], [4.83, 4.9, 40.34], [4.83, 4.9, 36.83], [2.35, 7.37, 36.83], [2.35, 7.37, 33.31], [4.83, 4.9, 33.31], [4.83, 4.89, 29.87], [2.35, 7.36, 29.78], [2.33, 7.44, 26.23], [4.8, 4.86, 26.47]], "largest_force_eV_per_A": 0.059}, "notes_on_the_results": {"warnings": ["AgTaF₆'s bare levels, and so the dipole, are those of its partly filled plane, and may be far from a real surface's. So may the line-up, where the crystals hardly bond.", "Alone, the slab of AgTaF₆ has rearranged, moving an atom of F by 1.2 Å. Its bare levels are that slab's, and the work is measured against it."]}, "run_times": ["structure search with the learned potential PET-MAD and D3 (88 atoms): 258 s on 16 vCPUs (Intel Xeon).", "r²SCAN+rVV10 potentials and edges of a bulk crystal in our DFT code, 2 runs (2 to 16 atoms): 7 to 9 s each on 16 vCPUs (AMD EPYC).", "HSE06 band edges of a bulk crystal in our DFT code, 2 runs (2 to 16 atoms): 9 s each on 16 vCPUs (AMD EPYC).", "r²SCAN+rVV10 relaxation of a slab in our DFT code, 3 runs (24 to 88 atoms): 25 to 490 s each on 16 vCPUs (Intel Xeon).", "r²SCAN+rVV10 single point of a slab in our DFT code, 3 runs (24 to 88 atoms): 14 to 99 s each on 16 vCPUs (Intel Xeon)."]}